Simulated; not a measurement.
{"material": "R-3m RbTmO₂(0001) on P6₃/mmc BaNiO₃(10-10)", "family": "junctions of semiconductors and insulators", "design": {"substrate": "BaNiO3", "film": "RbTmO2", "fit": 1}, "method": "One abrupt interface between two stoichiometric slabs in vacuum, at 0 K, with the film strained to the substrate. Indices are on the axes of each space group's standard setting. Each crystal was relaxed beforehand in r²SCAN+rVV10 in VASP. The learned potential PET-MAD ranked its faces and endings, and with D3 chose the arrangement, and but for magnetic metals and some other magnets set the film's thinning and inner displacements and each slab's far face, which DFT holds as they are. r²SCAN+rVV10 in our DFT code (PAW, 480 eV, dipole correction) relaxed up to 6 Å on each side of the interface, and the same atoms of each slab alone, for up to three pairs of endings. The values are those of the pair with the highest work of separation less the cost of its two cuts, which is the potential's less what the bare slabs gain in DFT. Band edges are those of the unstrained bulk crystals in HSE06, plus any spin–orbit shift from r²SCAN in VASP, lined up by the atoms' potentials in each slab's middle, and followed to the interface along any field there.", "check_against_measurements": {"summary": "The valence offsets were compared with published measurements on 103 pairs, whatever face was measured, and the conduction offsets on 40, many of them derived from measured gaps. They were 0.91 and 0.93 eV off (root mean square). Half of the valence offsets were within 0.38 eV, but 19 missed by over 1 eV, and the worst by 3.9 eV. Sorted afterwards, those with a face that is said to be made neutral by a partly filled plane, or with a warning of a field, did no better than predicting no change, and those with a gap of over 6 eV were about 1.2 eV off. The work and the dipole are unchecked. About a fifth of the library was added after this comparison: most of its magnets, ordered alloys and semimetals, every crystal of over 24 atoms, and those with Pr, Nd or a noble gas.", "properties": {"valence offset": {"bar": "missed, with a mean error in a change of 0.92 eV, against a bar of 0.35 and 1.76 for predicting no change", "least_change_taken_as_resolved": "0.95 eV"}, "conduction offset": {"bar": "missed, with a mean error in a change of 0.70 eV, against a bar of 0.35 and 1.42 for predicting no change", "least_change_taken_as_resolved": "0.95 eV"}}}, "known_limit": "Where our DFT code holds a lanthanide's 4f shell in the core, it uses pslibrary's PAW files with an added f projector. That projector was set by agreement with VASP, so a repeat in VASP isn't wholly independent.", "warnings": ["The 4f electrons of Tm are held in the core, as for a trivalent atom, by pslibrary's PAW files with an added f projector that was set by agreement with VASP.", "Nothing tests how far the two crystals would react in time, or whether this interface could be grown. Other faces, endings or oxygen contents can give very different values."], "caution": "Some of these results are doubtful; see the notes after them.", "substrate": {"formula": "BaNiO3", "space_group": "P6_3/mmc", "lattice_lengths_A": [5.616, 5.616, 4.764], "face": "(10-10)", "cells_in_the_ending": 1, "outer_planes_before_relaxing": "BaO, O₂ at 0.9 Å, Ni₂ at 1.6 Å, O₂ at 2.3 Å", "on_the_relaxed_bare_face": "each element's outermost atom lies at a depth of 0.0 Å for O, 0.0 Å for Ba and 1.4 Å for Ni", "hse06_gap_eV": 3.2, "r2scan_rvv10_gap_without_spin_orbit_coupling_eV": 1.62, "spin_orbit_coupling_included": true, "bare_ionisation_energy_eV": 5.3, "bare_electron_affinity_eV": 2.1}, "film": {"formula": "RbTmO2", "space_group": "R-3m", "lattice_lengths_A": [3.403, 3.403, 19.381], "face": "(0001)", "cells_in_the_ending": 2, "outer_planes_before_relaxing": "Rb, O₂ at 2.1 Å", "on_the_relaxed_bare_face": "each element's outermost atom lies at a depth of 0.0 Å for Rb, 1.8 Å for O and 2.9 Å for Tm", "note": "The lattice lengths are the unstrained crystal's, and the bare levels the strained film's.", "hse06_gap_eV": 5.12, "r2scan_rvv10_gap_without_spin_orbit_coupling_eV": 4.12, "spin_orbit_coupling_included": true, "bare_ionisation_energy_eV": 2.17, "bare_electron_affinity_eV": -2.95}, "fit": "8 cells of RbTmO₂(0001) on 3 of BaNiO₃(10-10), with [1-100] along [1-210], in 80.2 Å² and 246 atoms; the film is strained by +5.0% and −4.7% in the plane and +0.1% along its normal", "values": {"valence_offset_eV": 1.88, "conduction_offset_eV": 3.8, "work_of_separation_J_per_m2": 0.56, "shortest_distance_across_A": 2.58, "interface_dipole_eV": -1.25, "alignment": "staggered (type II), with the lower conduction edge in BaNiO₃ and the higher valence edge in RbTmO₂"}, "standard_errors": {}, "definitions": {"valence_offset_eV": "The film's valence edge less the substrate's.", "conduction_offset_eV": "The film's conduction edge less the substrate's.", "work_of_separation_J_per_m2": "The energy to part the interface into two relaxed slabs, with the film still strained.", "shortest_distance_across_A": "The shortest distance between an atom of the substrate and one of the film.", "interface_dipole_eV": "How far joining raises the film's levels against the substrate's, from where a common vacuum level puts them."}, "search": ["the learned potential PET-MAD, with D3's dispersion, relaxed 32 placings, and has a work of separation of 0.79 J/m² for this one", "BaNiO₃ ends, before relaxing and in one cell of its face, in BaO, O₂ at 0.9 Å, Ni₂ at 1.6 Å, O₂ at 2.3 Å", "RbTmO₂(0001) is made neutral by a partly filled outer plane, and ends, before relaxing and in 2 cells of its face, in Rb, O₂ at 2.1 Å", "the potential has no spin, and was given Y in place of Tm"], "other_endings": [], "bonding": "shortest distance across 2.58 Å (Rb–O, the film's atom first); contacts within 1.17 times their covalent radii and 0.7 Å of both atoms' shortest: Rb–O 10.0 per nm² at 2.58–3.34 Å, Rb–Ni 2.5 per nm² at 3.72–3.74 Å", "structure": {"cell_A": [[0.0, 5.616, 0.0], [-14.291, 0.0, 0.0], [0.0, 0.0, 57.6]], "symbols": "Ba O O O Ni Ni O O O Ba Ba O O O Ni Ni O O O Ba Ba O O O Ni Ni O O O Ba Ba O O O Ni Ni O O O Ba Ba O O O Ni Ni O O O Ba Ba O O O Ni Ni O O O Ba Ba O O O Ni Ni O O O Ba Ba O O O Ni Ni O O O Ba Ba O O O Ni Ni O O O Ba Ba O O O Ni Ni O O O Ba Ba O O O Ni Ni O O O Ba Ba O O O Ni Ni O O O Ba Ba O O O Ni Ni O O O Ba Ba O O O Ni Ni O O O Ba Ba O O O Ni Ni O O O Ba Rb O O Tm Tm O O Rb Rb O O Tm Tm O O Rb Rb O O Tm Tm O O Rb Rb O O Tm Tm O O Rb Rb O O Tm Tm O O Rb Rb O O Tm Tm O O Rb Rb O O Tm Tm O O Rb Rb O O Tm Tm O O Rb Rb O O Tm Tm O O Rb Rb O O Tm Tm O O Rb Rb O O Tm Tm O O Rb Rb O O Tm Tm O O Rb", "substrate_atoms": 150, "positions_from_the_learned_potential_A": [[-5.96, 2.81, 6.94], [-5.95, 0.0, 6.93], [-8.33, 4.34, 7.66], [-8.33, 1.27, 7.66], [-7.15, 0.0, 8.35], [-9.52, 0.0, 8.34], [-5.95, 1.26, 9.08], [-5.95, 4.36, 9.08], [-8.33, 0.0, 9.81], [-8.34, 2.81, 10.05], [-5.95, 5.62, 11.65], [-5.95, 2.81, 11.83], [-8.34, 1.56, 12.55], [-8.34, 4.06, 12.55], [-7.15, 2.81, 13.27], [-9.53, 2.81, 13.27], [-5.95, 4.06, 13.99], [-5.95, 1.56, 13.99], [-8.34, 2.81, 14.71], [-8.34, 0.0, 14.89], [-5.95, 2.81, 16.51], [-5.95, 5.62, 16.69], [-8.34, 4.37, 17.41], [-8.34, 1.25, 17.41], [-7.15, 5.62, 18.13], [-9.53, 5.62, 18.13], [-5.95, 1.25, 18.85], [-5.95, 4.37, 18.85], [-8.34, 5.62, 19.58], [-8.34, 2.81, 19.75], [-5.95, 5.62, 21.38], [-5.95, 2.81, 21.55], [-8.34, 1.56, 22.28], [-8.34, 4.06, 22.28], [-7.15, 2.81, 23.0], [-9.53, 2.81, 23.0], [-5.95, 4.06, 23.72], [-5.95, 1.56, 23.72], [-8.34, 2.81, 24.44], [-8.35, 5.61, 24.62], [-5.98, 2.81, 26.19], [-6.0, 0.0, 26.49], [-8.36, 4.35, 27.21], [-8.37, 1.25, 27.21], [-7.17, 5.61, 27.95], [-9.56, 5.61, 27.92], [-5.98, 1.26, 28.66], [-5.98, 4.35, 28.66], [-8.4, 5.61, 29.36], [-8.37, 2.8, 29.32], [-1.19, 2.81, 6.94], [-1.19, 0.0, 6.93], [-3.57, 4.34, 7.66], [-3.57, 1.27, 7.66], [-2.39, 0.0, 8.35], [-4.75, 0.0, 8.34], [-1.19, 1.26, 9.08], [-1.19, 4.36, 9.08], [-3.57, 0.0, 9.81], [-3.58, 2.81, 10.05], [-1.19, 5.62, 11.65], [-1.19, 2.81, 11.83], [-3.57, 1.56, 12.55], [-3.57, 4.06, 12.55], [-2.38, 2.81, 13.27], [-4.76, 2.81, 13.27], [-1.19, 4.06, 13.99], [-1.19, 1.56, 13.99], [-3.57, 2.81, 14.71], [-3.57, 0.0, 14.89], [-1.19, 2.81, 16.51], [-1.19, 5.62, 16.69], [-3.57, 4.37, 17.41], [-3.57, 1.25, 17.41], [-2.38, 5.62, 18.13], [-4.76, 5.62, 18.13], [-1.19, 1.25, 18.85], [-1.19, 4.37, 18.85], [-3.57, 5.62, 19.58], [-3.57, 2.81, 19.75], [-1.19, 5.62, 21.38], [-1.19, 2.81, 21.55], [-3.57, 1.56, 22.28], [-3.57, 4.06, 22.28], [-2.38, 2.81, 23.0], [-4.76, 2.81, 23.0], [-1.19, 4.06, 23.72], [-1.19, 1.56, 23.72], [-3.57, 2.81, 24.44], [-3.58, 0.0, 24.61], [-1.18, 2.81, 26.19], [-1.18, 0.0, 26.49], [-3.59, 4.37, 27.17], [-3.59, 1.26, 27.18], [-2.39, 0.01, 27.92], [-4.8, 0.01, 27.92], [-1.2, 1.26, 28.66], [-1.21, 4.35, 28.66], [-3.59, 5.62, 29.3], [-3.59, 2.84, 29.26], [-10.72, 2.81, 6.94], [-10.72, 0.0, 6.93], [-13.1, 4.34, 7.66], [-13.1, 1.27, 7.66], [-11.91, 0.0, 8.35], [-14.28, 0.0, 8.34], [-10.71, 1.26, 9.08], [-10.71, 4.36, 9.08], [-13.1, 0.0, 9.81], [-13.1, 2.81, 10.05], [-10.72, 5.62, 11.65], [-10.72, 2.81, 11.83], [-13.1, 1.56, 12.55], [-13.1, 4.06, 12.55], [-11.91, 2.81, 13.27], [0.0, 2.81, 13.27], [-10.72, 4.06, 13.99], [-10.72, 1.56, 13.99], [-13.1, 2.81, 14.71], [-13.1, 0.0, 14.89], [-10.72, 2.81, 16.51], [-10.72, 5.62, 16.69], [-13.1, 4.37, 17.41], [-13.1, 1.25, 17.41], [-11.91, 5.62, 18.13], [0.0, 5.62, 18.13], [-10.72, 1.25, 18.85], [-10.72, 4.37, 18.85], [-13.1, 5.62, 19.58], [-13.1, 2.81, 19.75], [-10.72, 5.62, 21.38], [-10.72, 2.81, 21.55], [-13.1, 1.56, 22.28], [-13.1, 4.06, 22.28], [-11.91, 2.81, 23.0], [0.0, 2.81, 23.0], [-10.72, 4.06, 23.72], [-10.72, 1.56, 23.72], [-13.1, 2.81, 24.44], [-13.1, 5.61, 24.62], [-10.73, 2.8, 26.19], [-10.74, 5.61, 26.47], [-13.12, 4.35, 27.21], [-13.11, 1.25, 27.21], [-11.92, 5.61, 27.93], [-0.01, 5.61, 27.95], [-10.74, 1.27, 28.63], [-10.74, 4.33, 28.63], [-13.07, 5.6, 29.36], [-13.11, 2.79, 29.32], [-7.19, 5.42, 50.67], [-7.2, 1.55, 48.7], [-8.98, 4.47, 48.81], [-7.2, 3.51, 47.68], [-8.98, 0.72, 47.56], [-7.2, 5.39, 46.4], [-8.98, 2.65, 46.45], [-8.98, 4.58, 44.35], [-7.19, 1.77, 44.35], [-8.98, 0.8, 42.24], [-7.19, 3.61, 42.24], [-8.98, 2.71, 41.12], [-7.19, 5.52, 41.12], [-8.98, 4.62, 39.99], [-7.19, 1.81, 39.99], [-7.19, 3.64, 37.88], [-8.98, 0.84, 37.88], [-7.22, 0.01, 35.88], [-8.99, 2.79, 35.82], [-7.22, 1.9, 34.6], [-8.99, 4.7, 34.62], [-7.17, 3.85, 33.55], [-8.95, 0.99, 33.44], [-6.89, 0.0, 31.53], [-10.77, 5.42, 50.67], [-10.77, 1.55, 48.7], [-12.56, 4.47, 48.81], [-10.77, 3.51, 47.68], [-12.56, 0.72, 47.56], [-10.77, 5.39, 46.4], [-12.56, 2.65, 46.45], [-12.55, 4.58, 44.35], [-10.77, 1.77, 44.35], [-12.55, 0.8, 42.24], [-10.77, 3.61, 42.24], [-12.55, 2.71, 41.12], [-10.77, 5.52, 41.12], [-12.55, 4.62, 39.99], [-10.77, 1.81, 39.99], [-10.77, 3.64, 37.88], [-12.55, 0.84, 37.88], [-10.77, 0.03, 35.83], [-12.54, 2.79, 35.82], [-10.77, 1.9, 34.53], [-12.54, 4.7, 34.61], [-10.76, 3.86, 33.53], [-12.58, 0.99, 33.43], [-10.75, 0.02, 31.38], [-0.05, 5.42, 50.67], [-0.05, 1.55, 48.7], [-1.84, 4.47, 48.81], [-0.05, 3.51, 47.68], [-1.84, 0.72, 47.56], [-0.05, 5.39, 46.4], [-1.84, 2.65, 46.45], [-1.83, 4.58, 44.35], [-0.05, 1.77, 44.35], [-1.83, 0.8, 42.24], [-0.05, 3.61, 42.24], [-1.83, 2.71, 41.12], [-0.05, 5.52, 41.12], [-1.83, 4.62, 39.99], [-0.05, 1.81, 39.99], [-0.05, 3.64, 37.88], [-1.83, 0.84, 37.88], [-0.03, 0.01, 35.88], [-1.83, 2.8, 35.91], [-0.03, 1.9, 34.59], [-1.82, 4.68, 34.71], [-0.07, 3.85, 33.54], [-1.85, 0.99, 33.61], [-0.35, 0.01, 31.51], [-3.62, 5.42, 50.67], [-3.63, 1.55, 48.7], [-5.41, 4.47, 48.81], [-3.63, 3.51, 47.68], [-5.41, 0.72, 47.56], [-3.63, 5.39, 46.4], [-5.41, 2.65, 46.45], [-5.41, 4.58, 44.35], [-3.62, 1.77, 44.35], [-5.41, 0.8, 42.24], [-3.62, 3.61, 42.24], [-5.41, 2.71, 41.12], [-3.62, 5.52, 41.12], [-5.41, 4.62, 39.99], [-3.62, 1.81, 39.99], [-3.62, 3.64, 37.88], [-5.41, 0.84, 37.88], [-3.62, 5.61, 35.92], [-5.42, 2.8, 35.92], [-3.62, 1.91, 34.71], [-5.42, 4.68, 34.72], [-3.62, 3.83, 33.58], [-5.39, 0.99, 33.62], [-3.63, 0.22, 31.82]], "relaxed_positions_A": [[-5.96, 2.81, 6.94], [-5.95, 0.0, 6.93], [-8.33, 4.34, 7.66], [-8.33, 1.27, 7.66], [-7.15, 0.0, 8.35], [-9.52, 0.0, 8.34], [-5.95, 1.26, 9.08], [-5.95, 4.36, 9.08], [-8.33, 0.0, 9.81], [-8.34, 2.81, 10.05], [-5.95, 5.62, 11.65], [-5.95, 2.81, 11.83], [-8.34, 1.56, 12.55], [-8.34, 4.06, 12.55], [-7.15, 2.81, 13.27], [-9.53, 2.81, 13.27], [-5.95, 4.06, 13.99], [-5.95, 1.56, 13.99], [-8.34, 2.81, 14.71], [-8.34, 0.0, 14.89], [-5.95, 2.81, 16.51], [-5.95, 5.62, 16.69], [-8.34, 4.37, 17.41], [-8.34, 1.25, 17.41], [-7.15, 5.62, 18.13], [-9.53, 5.62, 18.13], [-5.95, 1.25, 18.85], [-5.95, 4.37, 18.85], [-8.34, 5.62, 19.58], [-8.34, 2.81, 19.75], [-5.95, 5.62, 21.38], [-5.95, 2.81, 21.55], [-8.34, 1.56, 22.28], [-8.34, 4.06, 22.28], [-7.15, 2.81, 23.0], [-9.53, 2.81, 23.0], [-5.95, 4.06, 23.72], [-5.95, 1.56, 23.72], [-8.34, 2.81, 24.44], [-8.34, 5.62, 24.63], [-5.98, 2.81, 26.22], [-6.0, 0.0, 26.46], [-8.36, 4.36, 27.18], [-8.36, 1.25, 27.18], [-7.16, 5.62, 27.92], [-9.56, 5.61, 27.9], [-5.98, 1.27, 28.62], [-5.97, 4.35, 28.62], [-8.39, 5.61, 29.32], [-8.38, 2.81, 29.34], [-1.19, 2.81, 6.94], [-1.19, 0.0, 6.93], [-3.57, 4.34, 7.66], [-3.57, 1.27, 7.66], [-2.39, 0.0, 8.35], [-4.75, 0.0, 8.34], [-1.19, 1.26, 9.08], [-1.19, 4.36, 9.08], [-3.57, 0.0, 9.81], [-3.58, 2.81, 10.05], [-1.19, 5.62, 11.65], [-1.19, 2.81, 11.83], [-3.57, 1.56, 12.55], [-3.57, 4.06, 12.55], [-2.38, 2.81, 13.27], [-4.76, 2.81, 13.27], [-1.19, 4.06, 13.99], [-1.19, 1.56, 13.99], [-3.57, 2.81, 14.71], [-3.57, 0.0, 14.89], [-1.19, 2.81, 16.51], [-1.19, 5.62, 16.69], [-3.57, 4.37, 17.41], [-3.57, 1.25, 17.41], [-2.38, 5.62, 18.13], [-4.76, 5.62, 18.13], [-1.19, 1.25, 18.85], [-1.19, 4.37, 18.85], [-3.57, 5.62, 19.58], [-3.57, 2.81, 19.75], [-1.19, 5.62, 21.38], [-1.19, 2.81, 21.55], [-3.57, 1.56, 22.28], [-3.57, 4.06, 22.28], [-2.38, 2.81, 23.0], [-4.76, 2.81, 23.0], [-1.19, 4.06, 23.72], [-1.19, 1.56, 23.72], [-3.57, 2.81, 24.44], [-3.58, 0.0, 24.62], [-1.18, 2.81, 26.22], [-1.18, 0.0, 26.46], [-3.59, 4.37, 27.14], [-3.59, 1.26, 27.14], [-2.39, 0.0, 27.88], [-4.79, 0.0, 27.88], [-1.2, 1.27, 28.62], [-1.21, 4.35, 28.62], [-3.59, 5.62, 29.26], [-3.58, 2.82, 29.28], [-10.72, 2.81, 6.94], [-10.72, 0.0, 6.93], [-13.1, 4.34, 7.66], [-13.1, 1.27, 7.66], [-11.91, 0.0, 8.35], [-14.28, 0.0, 8.34], [-10.71, 1.26, 9.08], [-10.71, 4.36, 9.08], [-13.1, 0.0, 9.81], [-13.1, 2.81, 10.05], [-10.72, 5.62, 11.65], [-10.72, 2.81, 11.83], [-13.1, 1.56, 12.55], [-13.1, 4.06, 12.55], [-11.91, 2.81, 13.27], [0.0, 2.81, 13.27], [-10.72, 4.06, 13.99], [-10.72, 1.56, 13.99], [-13.1, 2.81, 14.71], [-13.1, 0.0, 14.89], [-10.72, 2.81, 16.51], [-10.72, 5.62, 16.69], [-13.1, 4.37, 17.41], [-13.1, 1.25, 17.41], [-11.91, 5.62, 18.13], [0.0, 5.62, 18.13], [-10.72, 1.25, 18.85], [-10.72, 4.37, 18.85], [-13.1, 5.62, 19.58], [-13.1, 2.81, 19.75], [-10.72, 5.62, 21.38], [-10.72, 2.81, 21.55], [-13.1, 1.56, 22.28], [-13.1, 4.06, 22.28], [-11.91, 2.81, 23.0], [0.0, 2.81, 23.0], [-10.72, 4.06, 23.72], [-10.72, 1.56, 23.72], [-13.1, 2.81, 24.44], [-13.1, 5.62, 24.63], [-10.73, 2.81, 26.21], [-10.74, 5.61, 26.45], [-13.11, 4.36, 27.19], [-13.11, 1.25, 27.19], [-11.91, 5.61, 27.9], [-0.02, 5.62, 27.92], [-10.74, 1.28, 28.61], [-10.73, 4.34, 28.61], [-13.08, 5.61, 29.33], [-13.08, 2.8, 29.34], [-7.2, 5.45, 50.61], [-7.2, 1.58, 48.64], [-8.99, 4.5, 48.76], [-7.2, 3.54, 47.63], [-8.99, 0.75, 47.51], [-7.2, 5.42, 46.35], [-8.99, 2.68, 46.4], [-8.98, 4.61, 44.3], [-7.2, 1.8, 44.3], [-8.98, 0.83, 42.19], [-7.2, 3.64, 42.19], [-8.98, 2.74, 41.07], [-7.2, 5.55, 41.07], [-8.98, 4.64, 39.94], [-7.2, 1.84, 39.94], [-7.2, 3.67, 37.83], [-8.98, 0.87, 37.83], [-7.22, 0.02, 35.76], [-9.0, 2.79, 35.69], [-7.21, 1.9, 34.57], [-8.99, 4.7, 34.58], [-7.17, 3.84, 33.55], [-8.95, 0.97, 33.43], [-6.96, 0.01, 31.6], [-10.77, 5.45, 50.61], [-10.78, 1.58, 48.64], [-12.56, 4.5, 48.76], [-10.77, 3.54, 47.63], [-12.56, 0.75, 47.51], [-10.78, 5.42, 46.35], [-12.56, 2.68, 46.4], [-12.56, 4.61, 44.3], [-10.77, 1.8, 44.3], [-12.56, 0.83, 42.19], [-10.77, 3.64, 42.19], [-12.56, 2.74, 41.07], [-10.77, 5.55, 41.07], [-12.56, 4.64, 39.94], [-10.77, 1.84, 39.94], [-10.77, 3.67, 37.83], [-12.56, 0.87, 37.83], [-10.77, 0.02, 35.7], [-12.54, 2.79, 35.69], [-10.77, 1.9, 34.5], [-12.55, 4.7, 34.58], [-10.77, 3.85, 33.49], [-12.58, 0.97, 33.42], [-10.76, 0.03, 31.44], [-0.05, 5.45, 50.61], [-0.06, 1.58, 48.64], [-1.84, 4.5, 48.76], [-0.06, 3.54, 47.63], [-1.84, 0.75, 47.51], [-0.06, 5.42, 46.35], [-1.84, 2.68, 46.4], [-1.84, 4.61, 44.3], [-0.05, 1.8, 44.3], [-1.84, 0.83, 42.19], [-0.05, 3.64, 42.19], [-1.84, 2.74, 41.07], [-0.05, 5.55, 41.07], [-1.84, 4.64, 39.94], [-0.05, 1.84, 39.94], [-0.05, 3.67, 37.83], [-1.84, 0.87, 37.83], [-0.03, 0.02, 35.76], [-1.82, 2.8, 35.78], [-0.04, 1.9, 34.56], [-1.82, 4.69, 34.69], [-0.08, 3.84, 33.54], [-1.85, 0.98, 33.56], [-0.29, 0.01, 31.58], [-3.62, 5.45, 50.61], [-3.63, 1.58, 48.64], [-5.42, 4.5, 48.76], [-3.63, 3.54, 47.63], [-5.42, 0.75, 47.51], [-3.63, 5.42, 46.35], [-5.42, 2.68, 46.4], [-5.41, 4.61, 44.3], [-3.63, 1.8, 44.3], [-5.41, 0.83, 42.19], [-3.62, 3.64, 42.19], [-5.41, 2.74, 41.07], [-3.62, 5.55, 41.07], [-5.41, 4.64, 39.94], [-3.62, 1.84, 39.94], [-3.63, 3.67, 37.83], [-5.41, 0.87, 37.83], [-3.62, 5.63, 35.81], [-5.42, 2.8, 35.78], [-3.62, 1.92, 34.66], [-5.42, 4.69, 34.69], [-3.62, 3.83, 33.6], [-5.4, 0.98, 33.57], [-3.63, 0.11, 31.83]], "largest_force_eV_per_A": 0.036}, "notes_on_the_results": {"warnings": ["Alone, the slab of RbTmO₂ has states deep in its gap, as a face that isn't fully reconstructed does. Its bare levels, the dipole and the work may therefore be far from a real surface's, and so may the line-up where the crystals hardly bond."]}, "run_times": ["structure search with the learned potential PET-MAD and D3 (246 atoms): 343 s on 16 vCPUs (AMD EPYC).", "r²SCAN+rVV10 potentials and edges of a bulk crystal in our DFT code, 2 runs (4 to 10 atoms): 5 s each on 16 vCPUs (AMD EPYC).", "HSE06 band edges of a bulk crystal in our DFT code (10 atoms): 9 s on 16 vCPUs (AMD EPYC).", "HSE06 band edges of a bulk crystal in our DFT code (4 atoms): 40 s on 16 vCPUs (AMD EPYC).", "r²SCAN+rVV10 relaxation of a slab in our DFT code, 2 runs (96 to 246 atoms): 1,117 to 26,375 s each on 16 vCPUs (Intel Xeon).", "r²SCAN+rVV10 single point of a slab in our DFT code, 2 runs (96 to 246 atoms): 540 to 11,862 s each on 16 vCPUs (Intel Xeon).", "r²SCAN+rVV10 relaxation of a slab in our DFT code (150 atoms): 139 s on 16 vCPUs (AMD EPYC).", "r²SCAN+rVV10 single point of a slab in our DFT code (150 atoms): 118 s on 16 vCPUs (Intel Xeon)."]}